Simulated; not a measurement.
{"formula": "LaBS3", "space_group": "Pna2_1", "property": "dielectric response", "method": {"name": "r²SCAN perturbation theory, at 0 K", "program": "dft", "known_error": "In our tests against measurements, in r²SCAN, electronic permittivities of main-group and closed-shell compounds were typically 4% too high (65 crystals), and static ones under 20 were 4% off (85, mostly measured at room temperature)."}, "notes": ["The indices and the reflectance, at normal incidence, hold well below the gap and above the vibrations, and the polarisability is by Clausius and Mossotti's relation. A single permittivity is a mean over directions, and the single index and the reflectance follow from the mean electronic permittivity. The principal indices are listed lowest first, and the birefringence is their spread.", "Tensors have x along a and y in the plane of a and b, and a Born tensor is that of the atom at its site's listed position, with a row for each direction of the field. An element's sites are numbered in the structure's order.", "The listed frequencies are harmonic, at Γ and transverse, with each degenerate set given once. Stability away from Γ wasn't calculated.", "The static permittivity is for a cell that keeps its shape, so it leaves out any part from a piezoelectric strain.", "The remaining notes are on the crystal's structure and ground state.", "The gap in r²SCAN is typically 20 to 30% too narrow, by our tests."], "caution": "Some of these results are doubtful; see the notes after them.", "values": {"static_permittivity": 14.2, "electronic_permittivity": 5.92, "ionic_permittivity": 8.24, "refractive_index": 2.43, "principal_refractive_indices": [2.363, 2.459, 2.477], "birefringence": 0.114, "reflectance_below_the_gap": 0.174, "electronic_polarisability_Å3_per_formula_unit": 15.8, "static_permittivity_tensor": [[12.7, 0, 0], [0, 17.1, 0], [0, 0, 12.7]], "electronic_permittivity_tensor": [[5.59, 0, 0], [0, 6.14, 0], [0, 0, 6.04]], "born_charges_e": [{"site": "La", "mean": 4.21, "tensor": [[3.89, 0.01, -0.39], [-0.01, 4.32, -0.44], [0.16, -0.25, 4.44]]}, {"site": "B", "mean": 1.62, "tensor": [[1.3, -0.98, 1.0], [-0.71, 1.88, 0.62], [0.92, 0.94, 1.69]]}, {"site": "S1", "mean": -1.94, "tensor": [[-1.95, -0.2, -0.8], [-0.23, -2.29, -0.08], [-0.85, -0.12, -1.57]]}, {"site": "S2", "mean": -1.99, "tensor": [[-1.31, 0.56, 0.07], [0.5, -2.01, -0.16], [-0.13, -0.27, -2.66]]}, {"site": "S3", "mean": -1.91, "tensor": [[-1.93, -0.41, 0.1], [-0.36, -1.9, -0.67], [0.27, -0.67, -1.89]]}], "infrared_active_frequencies_cm-1": [72, 75, 79, 93, 97, 115, 116, 126, 130, 130, 131, 137, 139, 147, 149, 162, 167, 170, 186, 190, 191, 202, 213, 218, 271, 279, 280, 303, 312, 313, 431, 433, 435, 456, 459, 460, 808, 811, 816, 851, 870, 874], "permittivity_that_each_adds": [0.0, 0.01, 0.01, 0.16, 2.21, 0.07, 0.09, 1.43, 0.53, 0.05, 0.17, 0.06, 0.98, 0.36, 0.05, 0.32, 0.34, 0.0, 0.14, 0.1, 0.03, 0.31, 0.0, 0.0, 0.21, 0.0, 0.05, 0.12, 0.01, 0.03, 0.0, 0.02, 0.01, 0.0, 0.0, 0.0, 0.13, 0.02, 0.05, 0.11, 0.06, 0.0], "other_optical_frequencies_cm-1": [75, 88, 105, 119, 140, 151, 164, 182, 189, 271, 329, 434, 456, 821, 866], "highest_polar_longitudinal_frequency_cm-1": 886}, "structure": {"cell": {"a": 7.805, "b": 6.04, "c": 9.033}, "sites": [["La", "4a", 0.1138, 0.0738, 0], ["B", "4a", 0.1479, 0.5939, 0.1719], ["S", "4a", 0.0052, 0.5896, 0.0149], ["S", "4a", 0.1719, 0.8347, 0.2917], ["S", "4a", 0.2034, 0.8659, 0.7037]], "relaxed_in": "r²SCAN", "starting_structure": "a guess, made by putting other elements into another crystal's structure, and relaxing or resizing it with learned potentials"}, "ground_state": {"method": "r²SCAN", "program": "dft", "energy_above_hull_meV_per_atom": 0, "magnetic_order": "none"}, "notes_on_the_results": {"notes": ["The k-mesh may be coarse for the vibrations. It wasn't refined further, since a small error in their forces would change the static permittivity by under 4%.", "Of the 8.24 that the ions add to the mean permittivity, 2.21 comes from the vibration at 97 cm⁻¹ (kinetic energy 56% S and 41% La), 1.43 from that at 126 cm⁻¹ (65% S and 29% La) and 0.98 from that at 139 cm⁻¹ (64% S and 29% La). The lowest vibration that adds 0.1 or more is at 93 cm⁻¹ (83% La and 15% S), and adds 0.16. The polar vibrations' mean frequency, weighted by what each adds and taken over inverse squares, is 126 cm⁻¹.", "The lowest optical vibration's kinetic energy is 90% La, and the highest one's 85% B and 15% S."]}, "run_times": {"this_property": ["r²SCAN DFPT Γ-point phonons, permittivity and Born charges with their ground state (20 atoms, 54 k-points, further k-points of its own for the field's response): 76 s on 16 vCPUs (AMD EPYC)."]}}